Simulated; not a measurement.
{"formula": "Zr2V3Pt", "space_group": "P6_3/mmc", "property": "altermagnetism and spin splitting", "method": {"name": "r²SCAN", "program": "dft", "known_error": "Its classing of a given order agreed with a second analysis for all 137 antiferromagnets in our tests, so it is as sure as the calculated order and structure."}, "notes": ["The values leave out spin–orbit coupling."], "caution": "The crystal's structure or ground state is in some doubt; see the notes after the results.", "values": {"is_altermagnet": false, "largest_spin_moment_within_a_sphere_μB": 0.77}, "structure": {"cell": {"a": 5.134, "c": 8.753}, "sites": [["Zr", "4f", "1/3", "2/3", 0.0596], ["V", "6h", 0.8274, 0.6548, 0.25], ["Pt", "2a", 0, 0, 0]], "relaxed_in": "r²SCAN", "starting_structure": "a guess, made by putting other elements into another crystal's structure, and relaxing or resizing it with learned potentials"}, "ground_state": {"method": "r²SCAN", "program": "dft", "energy_above_hull_meV_per_atom": 0, "magnetic_order": "antiferromagnetic"}, "notes_on_the_results": {"notes": ["In the calculated order, spins are opposed in 2/3 of the V–V pairs at 5.13 Å and in none at 5.26 Å. The real crystal's pattern can be another.", "It isn't an altermagnet, since a translation takes one spin's atoms to the other's, which makes the two spins' bands the same at every k-point. None of the orders that were searched is one.", "The remaining notes are on the crystal's structure and ground state.", "DFT often gives a metal weak moments that the real one lacks, so this one's may not be real."]}}